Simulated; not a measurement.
{"property": "segregation of a dopant, solute or vacancy to a planar fault", "host": "C", "host_structure": "diamond-cubic", "fault": "coherent twin boundary on (1 1 1)", "guest": "Hf on a site of C, neutral", "series": ["Guests on sites of C at the coherent twin boundary on (1 1 1) in diamond-cubic C"], "definition": "A segregation energy is that of the cell with the guest at a site, less that with it at the reference, 9.0 Å from the fault's middle. A negative one means that the fault binds the guest. The record is for this charge alone, which needn't be the stable one.", "method": "r²SCAN, with plane waves and PAW, in a fixed periodic cell of 432 sites, in which the faults lie 19 Å apart and the guest 8.7 Å from its images. The learned potential PET-MAD, which knows no charge, relaxed 24 starts, with the guest or its neighbours pushed off each site. r²SCAN relaxed every atom, from each ideal site, shaken and without symmetry. The plane waves faded out smoothly about a cutoff of 390 eV, with Gaussian smearing of 0.01 eV, and energies are taken to zero width. The k-mesh was 3×3×1, shifted off Γ. The DFT code's search for lower electronic states ran on each final structure, and included magnetic ones. HSE06 and PBEsol repeated the main sites as single points on r²SCAN's structures, at 390 and 390 eV. The structures were scaled by 0.998 for PBEsol, which brings the pure host to that functional's own volume. There is no spin–orbit coupling, and no vibration or temperature. Neighbours are listed out to 1.88 Å, or to 1.22 times the nearest one's distance if that is more.", "known_errors": "No segregation energy has been checked against a measurement. Wider or longer cells moved ten guests' energies by 0.003 eV (3%) on average, and at most by 0.019. A search with about three times the starts, and harder shakes, changed one of 32 cases drawn at random by over 0.01 eV: an interstitial H, by 0.08. None of those guests had a lone pair.", "segregation_energy_on_the_site_nearest_the_fault's_middle_eV": {"r2SCAN": -0.304, "HSE06": -0.301, "PBEsol": -0.27}, "agreement": "The methods agree on the sign. They span 0.034, or 12% of their mean size.", "lowest_site_near_the_fault": {"height_ang": -1.3, "segregation_energy_eV": {"r2SCAN": -0.674, "HSE06": -0.685, "PBEsol": -0.637}}, "sites": [{"height_ang": -0.78, "segregation_energy_eV": {"r2SCAN": -0.304, "HSE06": -0.301, "PBEsol": -0.27}, "r2SCAN": {"without_the_guest": {"stacking": "hexagonal", "neighbours_ang": "3 C at 1.543, 1 C at 1.565", "bader_charge_e": -0.01}, "neighbours_ang": "1 C at 1.893, 3 C at 1.922", "move_off_the_site_ang": 0.09, "bader_charge_e": 1.85, "gap_on_a_mesh_that_misses_the_band_edges_eV": 3.73}}, {"height_ang": -1.3, "segregation_energy_eV": {"r2SCAN": -0.674, "HSE06": -0.685, "PBEsol": -0.637}, "r2SCAN": {"without_the_guest": {"stacking": "cubic", "neighbours_ang": "4 C at 1.542", "bader_charge_e": 0.01}, "neighbours_ang": "3 C at 1.923, 1 C at 1.940", "move_off_the_site_ang": 0.06, "bader_charge_e": 1.91, "gap_on_a_mesh_that_misses_the_band_edges_eV": 3.53}}, {"height_ang": -2.84, "segregation_energy_eV": {"r2SCAN": 0.219}, "r2SCAN": {"without_the_guest": {"stacking": "cubic", "neighbours_ang": "4 C at 1.541", "bader_charge_e": 0.0}, "neighbours_ang": "4 C at 1.909", "move_off_the_site_ang": 0.01, "bader_charge_e": 1.86, "gap_on_a_mesh_that_misses_the_band_edges_eV": 3.71}}, {"height_ang": -3.35, "segregation_energy_eV": {"r2SCAN": 0.021}, "r2SCAN": {"without_the_guest": {"stacking": "cubic", "neighbours_ang": "4 C at 1.542", "bader_charge_e": 0.0}, "neighbours_ang": "1 C at 1.908, 3 C at 1.915", "move_off_the_site_ang": 0.04, "bader_charge_e": 1.87, "gap_on_a_mesh_that_misses_the_band_edges_eV": 3.68}}, {"height_ang": -7.46, "segregation_energy_eV": {"r2SCAN": 0.001}, "r2SCAN": {"without_the_guest": {"stacking": "cubic", "neighbours_ang": "4 C at 1.541", "bader_charge_e": 0.0}, "neighbours_ang": "1 C at 1.907, 3 C at 1.915", "move_off_the_site_ang": 0.05, "bader_charge_e": 1.87, "gap_on_a_mesh_that_misses_the_band_edges_eV": 3.65}}, {"height_ang": -9.01, "role": "the reference", "stands_at_eV": 0.0, "r2SCAN": {"without_the_guest": {"stacking": "cubic", "neighbours_ang": "4 C at 1.541", "bader_charge_e": 0.0}, "neighbours_ang": "1 C at 1.907, 3 C at 1.915", "move_off_the_site_ang": 0.05, "bader_charge_e": 1.87, "gap_on_a_mesh_that_misses_the_band_edges_eV": 3.65}}], "change_in_the_fault's_energy_for_each_percent_of_those_sites_mJ_per_m2": {"about": "It's an estimate for dilute guests spread at random, with no segregation. One part sums the energies on the 8 atomic planes of C nearest the fault, and is uncertain by about 1.2, from the reference alone. The other is from the fault's own stress, as each per cent changes the lattice by +0.968%, taken as alike along all axes.", "r2SCAN": -13.3, "its_parts": {"from_the_sites": -43.0, "from_the_lattice": 29.8}}, "relaxation_volume_at_the_reference_from_the_cell's_pressure_r2SCAN_ang3": 16.4, "clean_fault_r2SCAN": {"energy_mJ_per_m2": 122, "expansion_along_the_normal_ang": 0.028, "volume_for_each_site_ang3": 5.65}, "perfect_crystal_r2SCAN": {"space_group": "Fd-3m (227)", "unstrained_cell_to_which_the_indices_refer": {"a_ang": 3.56, "b_ang": 3.56, "c_ang": 3.56, "alpha": 90.0, "beta": 90.0, "gamma": 90.0}, "bulk_modulus_at_fixed_shape_and_sites_GPa": 452, "unstrained_gap_eV": 4.36}, "structures_r2SCAN": {"about": "The atoms are those nearest the guest, in Å from it, with z along the fault's normal.", "cell_ang": [[7.551, -4.36, 0.0], [0.0, 8.72, 0.0], [0.0, 0.0, 37.051]], "at_a_height_of_-0.78_ang": ["Hf 0.000 0.000 0.000", "C 0.000 0.000 1.893", "C -1.534 0.885 -0.745", "C 0.000 -1.771 -0.745", "C 1.534 0.886 -0.745", "C -1.283 0.740 2.093", "C 0.000 -1.481 2.093", "C 1.282 0.740 2.093", "C 1.312 2.220 -0.113", "C 2.579 0.026 -0.113", "C -1.267 -2.247 -0.113", "C 1.267 -2.246 -0.113", "C -2.579 0.026 -0.113", "C -1.312 2.220 -0.113", "C -1.308 0.755 -2.213", "C 0.000 -1.511 -2.213", "C 1.308 0.755 -2.213"], "at_the_reference": ["Hf 0.000 0.000 0.000", "C 0.000 0.000 1.907", "C 1.543 0.891 -0.702", "C 0.000 -1.782 -0.702", "C -1.543 0.891 -0.702", "C -1.276 -0.737 2.109", "C 1.276 -0.737 2.109", "C 0.000 1.474 2.109", "C 1.309 2.221 -0.068", "C 2.578 0.023 -0.068", "C -1.269 -2.244 -0.068", "C 1.269 -2.244 -0.068", "C -2.578 0.023 -0.068", "C -1.309 2.221 -0.068", "C 1.310 0.756 -2.169", "C 0.000 -1.512 -2.169", "C -1.310 0.756 -2.169"]}, "run_times": ["r²SCAN relaxation of the perfect crystal, in the DFT code (2 atoms): 6 s on 8 vCPUs (AMD EPYC).", "r²SCAN relaxation of a fault, with single points of it and of the perfect crystal, in the DFT code (36 atoms): 49 s on 16 vCPUs (AMD EPYC).", "a search of a guest's sites and forms on the learned potential PET-MAD (432 atoms): 626 s on 32 vCPUs (AMD EPYC).", "r²SCAN runs of the wide cell without a guest, in the DFT code, 2 runs (432 atoms): 45 to 302 s each on 16 vCPUs (AMD EPYC, AMD EPYC 9755).", "r²SCAN relaxation and single point of a guest at one site, in the DFT code, 6 runs (432 atoms): 675 to 1,263 s each on 16 vCPUs (AMD EPYC 9755, Intel Xeon).", "HSE06 single points on r²SCAN's structures, in the DFT code (432 atoms): 5,621 s on 32 vCPUs (Intel Xeon).", "PBEsol search for the perfect crystal's volume, in the DFT code (2 atoms): 3 s on 8 vCPUs (AMD EPYC).", "PBEsol single points on r²SCAN's structures, in the DFT code, 3 runs (432 atoms): 279 to 510 s each on 16 vCPUs (Intel Xeon 6975P-C, Intel Xeon Platinum 8488C)."]}